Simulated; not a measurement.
{"formula": "Bi2PoO4Se", "space_group": "P4/mmm", "property": "band gap", "method": {"name": "HSE06, without phonons or spin–orbit coupling, but for the values that name the coupling", "program": "dft", "known_error": "In our tests on 56 compounds of Tl, Pb or Bi, HSE06 without spin–orbit coupling missed the measured gap by 0.5 eV on average, and was usually too wide."}, "notes": ["The change that spin–orbit coupling makes to the gap is from HSE06 made self-consistent with it.", "In our tests on 16 gaps under 4 eV, HSE06 with the coupling was 0.2 eV narrower than measured on average, and it can be 1 eV narrower in an ionic crystal.", "The remaining notes are on the crystal's structure and ground state.", "Nearly all the compounds of Po from which the hull is built are copies of like elements' compounds, so a missing competing phase is likelier than usual.", "The ground state's two gaps alone don't show whether spin–orbit coupling has inverted the bands."], "structure": {"cell": {"a": 3.877, "c": 8.879}, "sites": [["Bi", "2g", 0, 0, 0.2957], ["Po", "1c", 0.5, 0.5, 0], ["O", "4i", 0, 0.5, 0.1526], ["Se", "1d", 0.5, 0.5, 0.5]], "relaxed_in": "r²SCAN", "starting_structure": "a guess, made by putting other elements into another crystal's structure, with its cell estimated from like compounds, by learned potentials and a fit to DFT's volumes"}, "values": {"band_gap_eV": 1.24, "gap_type": "indirect", "valence_top_at": "R", "conduction_bottom_at": "Γ", "least_direct_gap_eV": 2.1, "least_direct_gap_at": "Γ", "band_gap_with_spin_orbit_eV": 0.9, "least_direct_gap_with_spin_orbit_eV": 1.64}, "ground_state": {"method": "r²SCAN", "program": "dft", "energy_above_hull_meV_per_atom": 27, "band_gap_eV": 0.94, "band_gap_with_spin_orbit_eV": 0.62, "magnetic_order": "none"}, "run_times": {"this_property": ["HSE06 single point with band energies (8 atoms, 147 k-points, bands at 6 k-points): 42 s on 16 vCPUs (Intel Xeon).", "HSE06+SOC single point with band energies (8 atoms, 147 k-points, bands at 1 k-point): 4.2 min on 16 vCPUs (Intel Xeon).", "Together these used 79 vCPU-minutes."]}}